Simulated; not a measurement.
{"material": "C2/c Bi₂Se₃O₁₀(100) on Pnma Sb₂S₃(101)", "family": "junctions of semiconductors and insulators", "design": {"substrate": "Sb2S3", "film": "Bi2Se3O10", "fit": 1}, "method": "One abrupt interface between two stoichiometric slabs in vacuum, at 0 K, with the film strained to the substrate. Indices are on the axes of each space group's standard setting. Each crystal was relaxed beforehand in r²SCAN+rVV10 in VASP. The learned potential PET-MAD ranked its faces and endings, and with D3 chose the arrangement, and but for magnetic metals and some other magnets set the film's thinning and inner displacements and each slab's far face, which DFT holds as they are. r²SCAN+rVV10 in our DFT code (PAW, 480 eV, dipole correction) relaxed up to 6 Å on each side of the interface, and the same atoms of each slab alone, for up to three pairs of endings. The values are those of the pair with the highest work of separation less the cost of its two cuts, which is the potential's less what the bare slabs gain in DFT. Band edges are those of the unstrained bulk crystals in HSE06, plus any spin–orbit shift, lined up by the atoms' potentials in each slab's middle, and followed to the interface along any field there. The spin–orbit shifts of Bi₂Se₃O₁₀ are HSE06's own, on that build. They're how far the whole zone's edges move, against the mean potential, when the coupling is turned on. The spin–orbit shifts of Sb₂S₃ are from r²SCAN in VASP.", "check_against_measurements": {"summary": "The valence offsets were compared with published measurements on 103 pairs, whatever face was measured, and the conduction offsets on 40, many of them derived from measured gaps. They were 0.91 and 0.93 eV off (root mean square). Half of the valence offsets were within 0.38 eV, but 19 missed by over 1 eV, and the worst by 3.9 eV. Sorted afterwards, those with a face that is said to be made neutral by a partly filled plane, or with a warning of a field, did no better than predicting no change, and those with a gap of over 6 eV were about 1.2 eV off. The work and the dipole are unchecked. About a fifth of the library was added after this comparison: most of its magnets, ordered alloys and semimetals, every crystal of over 24 atoms, and those with Pr, Nd or a noble gas.", "properties": {"valence offset": {"bar": "missed, with a mean error in a change of 0.92 eV, against a bar of 0.35 and 1.76 for predicting no change", "least_change_taken_as_resolved": "0.95 eV"}, "conduction offset": {"bar": "missed, with a mean error in a change of 0.70 eV, against a bar of 0.35 and 1.42 for predicting no change", "least_change_taken_as_resolved": "0.95 eV"}}}, "known_limit": "Our DFT code often warns that a k-mesh, which is shifted off Γ, lacks the crystal's symmetry. For 107 bulk crystals with that warning, the HSE06 gaps were within 0.1 eV of VASP's. Its effect on the slabs is untested.", "warnings": ["Only those faces of Bi₂Se₃O₁₀ that have small cells were tried, so it may have one of lower energy.", "Nothing tests how far the two crystals would react in time, or whether this interface could be grown. Other faces, endings or oxygen contents can give very different values."], "caution": "Some of these results are doubtful; see the notes after them.", "substrate": {"formula": "Sb2S3", "space_group": "Pnma", "lattice_lengths_A": [11.443, 3.839, 11.22], "face": "(101)", "cells_in_the_ending": 1, "outer_planes_before_relaxing": "S, S at 1.3 Å, Sb at 1.7 Å, SbS at 2.1 Å", "on_the_relaxed_bare_face": "each element's outermost atom lies at a depth of 0.0 Å for S and 1.6 Å for Sb", "hse06_gap_eV": 1.78, "r2scan_rvv10_gap_without_spin_orbit_coupling_eV": 1.47, "spin_orbit_coupling_included": true, "bare_ionisation_energy_eV": 6.25, "bare_electron_affinity_eV": 4.47}, "film": {"formula": "Bi2Se3O10", "space_group": "C2/c", "lattice_lengths_A": [15.754, 7.417, 8.029], "face": "(100)", "cells_in_the_ending": 1, "outer_planes_before_relaxing": "O, SeO at 1.2 Å, O at 1.6 Å, O at 2.7 Å (the cut goes through a plane of Se₂O₄, and leaves it partly filled, with SeO₂)", "on_the_relaxed_bare_face": "each element's outermost atom lies at a depth of 0.0 Å for O, 0.9 Å for Se and 3.3 Å for Bi", "note": "The lattice lengths are the unstrained crystal's, and the bare levels the strained film's.", "hse06_gap_eV": 4.45, "r2scan_rvv10_gap_without_spin_orbit_coupling_eV": 3.95, "spin_orbit_coupling_included": true, "bare_ionisation_energy_eV": 9.15, "bare_electron_affinity_eV": 4.71}, "fit": "2 cells of Bi₂Se₃O₁₀(100) on 2 of Sb₂S₃(101), with [010] along [010], in 123.0 Å² and 300 atoms; the film is strained by +3.5% and −0.2% in the plane and −0.5% along its normal", "values": {"valence_offset_eV": -2.1, "conduction_offset_eV": 0.57, "work_of_separation_J_per_m2": 0.34, "shortest_distance_across_A": 2.7, "interface_dipole_eV": 0.8, "alignment": "straddling (type I), with the lower conduction edge in Sb₂S₃ and the higher valence edge in Sb₂S₃"}, "standard_errors": {}, "definitions": {"valence_offset_eV": "The film's valence edge less the substrate's.", "conduction_offset_eV": "The film's conduction edge less the substrate's.", "work_of_separation_J_per_m2": "The energy to part the interface into two relaxed slabs, with the film still strained.", "shortest_distance_across_A": "The shortest distance between an atom of the substrate and one of the film.", "interface_dipole_eV": "How far joining raises the film's levels against the substrate's, from where a common vacuum level puts them."}, "search": ["the learned potential PET-MAD, with D3's dispersion, relaxed 32 placings, and has a work of separation of 0.33 J/m² for this one", "Sb₂S₃ ends, before relaxing and in one cell of its face, in S, S at 1.3 Å, Sb at 1.7 Å, SbS at 2.1 Å", "Bi₂Se₃O₁₀ ends, before relaxing and in one cell of its face, in O, SeO at 1.2 Å, O at 1.6 Å, O at 2.7 Å (the cut goes through a plane of Se₂O₄, and leaves it partly filled, with SeO₂)"], "other_endings": [], "bonding": "shortest distance across 2.70 Å (O–Sb, the film's atom first); contacts within 1.17 times their covalent radii and 0.7 Å of both atoms' shortest: Bi–S 0.8 per nm² at 2.71 Å", "structure": {"cell_A": [[7.678, 0.0, 0.0], [0.0, 16.026, 0.0], [0.0, 0.0, 61.44]], "symbols": "S S Sb S Sb Sb S Sb S S S S Sb S Sb Sb S Sb S S S S Sb S Sb Sb S Sb S S S S Sb S Sb Sb S Sb S S S S Sb S Sb Sb S Sb S S S S Sb S Sb Sb S Sb S S S S Sb S Sb Sb S Sb S S S S Sb S Sb Sb S Sb S S S S Sb S Sb Sb S Sb S S S S Sb S Sb Sb S Sb S S S S Sb S Sb Sb S Sb S S S S Sb S Sb Sb S Sb S S O O Se O O Se Se O O Bi Bi O O O O O O O O Bi Bi O O Se Se O O O O Se Se O O O O Se Se O O Bi Bi O O O O O O O O Bi Bi O O Se Se O O O O Se Se O O O O Se Se O O Bi Bi O O O O O O O O Bi Bi O O Se Se O O Se O O O O Se O O Se Se O O Bi Bi O O O O O O O O Bi Bi O O Se Se O O O O Se Se O O O O Se Se O O Bi Bi O O O O O O O O Bi Bi O O Se Se O O O O Se Se O O O O Se Se O O Bi Bi O O O O O O O O Bi Bi O O Se Se O O Se O O", "substrate_atoms": 120, "positions_from_the_learned_potential_A": [[2.88, 14.32, 6.93], [0.96, 11.51, 8.25], [0.96, 14.0, 8.51], [0.95, 8.05, 8.65], [2.87, 6.46, 9.0], [2.89, 10.73, 9.94], [0.96, 4.13, 10.02], [2.88, 2.11, 10.5], [2.88, 12.97, 10.9], [0.96, 0.45, 11.29], [2.87, 6.79, 11.46], [0.96, 10.22, 12.03], [0.95, 5.09, 12.28], [2.88, 3.07, 12.76], [0.96, 12.54, 12.86], [0.96, 0.81, 13.8], [2.88, 15.17, 13.94], [2.88, 9.3, 14.26], [2.88, 11.8, 14.58], [2.88, 6.21, 14.91], [0.96, 9.19, 15.93], [0.96, 3.59, 16.25], [0.96, 6.1, 16.58], [0.96, 0.22, 16.9], [2.88, 14.58, 17.04], [2.88, 2.83, 17.96], [0.96, 12.33, 18.05], [2.88, 10.3, 18.51], [2.88, 5.14, 18.85], [0.96, 8.61, 19.31], [2.88, 14.96, 19.54], [0.96, 2.4, 20.0], [0.96, 13.26, 20.33], [2.88, 11.23, 20.8], [0.96, 4.71, 20.89], [0.96, 8.98, 21.81], [2.88, 7.32, 21.95], [2.88, 1.44, 22.27], [2.88, 3.95, 22.59], [2.88, 14.38, 22.92], [0.96, 1.33, 23.94], [0.96, 11.76, 24.26], [0.96, 14.27, 24.59], [0.96, 8.39, 24.91], [2.88, 6.73, 25.05], [2.89, 11.01, 26.01], [0.95, 4.57, 26.05], [2.91, 2.53, 26.5], [2.95, 13.3, 26.9], [1.08, 0.86, 27.28], [2.94, 7.11, 27.55], [0.98, 10.58, 27.92], [1.0, 5.44, 28.38], [2.92, 3.46, 28.78], [0.91, 12.69, 29.34], [1.02, 1.06, 29.81], [2.97, 15.49, 30.07], [2.89, 9.38, 29.92], [3.02, 11.81, 30.64], [1.15, 9.1, 31.81], [6.72, 14.32, 6.93], [4.8, 11.51, 8.25], [4.8, 14.0, 8.51], [4.79, 8.05, 8.65], [6.71, 6.46, 9.0], [6.73, 10.73, 9.94], [4.8, 4.13, 10.02], [6.72, 2.11, 10.5], [6.72, 12.97, 10.9], [4.8, 0.45, 11.29], [6.71, 6.79, 11.46], [4.8, 10.22, 12.03], [4.79, 5.09, 12.28], [6.72, 3.07, 12.76], [4.79, 12.54, 12.86], [4.8, 0.81, 13.8], [6.72, 15.17, 13.94], [6.72, 9.3, 14.26], [6.72, 11.8, 14.58], [6.72, 6.21, 14.91], [4.8, 9.19, 15.93], [4.8, 3.59, 16.25], [4.8, 6.1, 16.58], [4.8, 0.22, 16.9], [6.72, 14.58, 17.04], [6.72, 2.83, 17.96], [4.8, 12.33, 18.05], [6.72, 10.3, 18.51], [6.72, 5.14, 18.85], [4.8, 8.61, 19.31], [6.72, 14.96, 19.54], [4.8, 2.4, 20.0], [4.8, 13.26, 20.33], [6.72, 11.23, 20.8], [4.8, 4.71, 20.89], [4.8, 8.98, 21.81], [6.72, 7.32, 21.95], [6.72, 1.44, 22.27], [6.72, 3.95, 22.59], [6.72, 14.38, 22.92], [4.8, 1.33, 23.94], [4.8, 11.76, 24.26], [4.8, 14.27, 24.59], [4.8, 8.39, 24.91], [6.72, 6.73, 25.05], [6.74, 11.02, 25.92], [4.86, 4.61, 26.11], [6.79, 2.59, 26.54], [6.72, 13.29, 26.87], [4.79, 0.87, 27.27], [6.76, 7.14, 27.54], [4.83, 10.48, 27.91], [4.88, 5.51, 28.43], [6.79, 3.45, 28.84], [4.78, 12.75, 28.83], [4.85, 1.06, 29.73], [6.78, 15.5, 29.51], [6.93, 9.18, 30.01], [6.64, 11.58, 30.62], [4.85, 8.26, 30.99], [3.2, 3.68, 54.51], [5.24, 1.93, 53.89], [4.47, 3.32, 53.59], [5.51, 4.62, 53.36], [3.93, 3.28, 51.94], [0.63, 4.33, 52.0], [7.16, 0.37, 51.98], [1.05, 2.69, 51.78], [6.63, 6.79, 52.09], [2.81, 1.49, 51.12], [5.12, 5.36, 51.21], [1.78, 5.2, 51.1], [5.98, 1.1, 50.98], [0.79, 0.2, 50.81], [6.99, 4.31, 50.81], [3.24, 7.49, 49.54], [4.89, 3.53, 49.38], [2.4, 2.56, 49.32], [5.76, 6.62, 49.27], [1.32, 6.31, 49.17], [6.68, 2.2, 49.15], [3.05, 5.01, 48.49], [4.98, 1.01, 48.36], [3.53, 3.41, 48.31], [4.57, 7.36, 48.35], [0.32, 4.45, 47.88], [0.15, 0.45, 47.89], [2.02, 7.03, 46.81], [6.11, 3.02, 46.81], [1.07, 0.33, 46.52], [7.07, 4.33, 46.52], [6.13, 5.65, 46.23], [2.02, 1.65, 46.23], [0.15, 8.22, 45.15], [0.31, 4.21, 45.15], [4.62, 1.34, 44.74], [3.53, 5.33, 44.74], [5.05, 7.72, 44.72], [3.09, 3.7, 44.72], [6.72, 6.46, 43.89], [1.43, 2.45, 43.89], [5.85, 2.05, 43.78], [2.31, 6.05, 43.78], [4.82, 5.25, 43.54], [3.33, 1.26, 43.53], [7.16, 4.38, 42.27], [0.98, 0.38, 42.28], [6.13, 7.6, 42.03], [2.0, 3.59, 42.03], [5.26, 3.19, 41.91], [2.88, 7.19, 41.92], [6.93, 1.94, 41.1], [1.21, 5.94, 41.09], [7.36, 0.3, 41.07], [0.78, 4.31, 41.07], [4.16, 1.42, 40.65], [3.98, 5.43, 40.66], [5.86, 4.0, 39.58], [2.27, 8.0, 39.59], [4.91, 5.31, 39.29], [3.23, 1.3, 39.29], [2.29, 2.62, 39.0], [5.85, 6.63, 39.0], [3.98, 5.19, 37.93], [4.15, 1.17, 37.92], [0.8, 6.3, 37.46], [7.37, 2.27, 37.5], [1.19, 4.65, 37.33], [6.99, 0.61, 37.41], [2.92, 3.4, 36.67], [5.27, 7.46, 36.69], [1.98, 7.09, 36.52], [6.17, 3.04, 36.6], [1.0, 2.22, 36.28], [7.16, 6.27, 36.29], [3.36, 1.46, 35.01], [5.0, 5.48, 34.89], [2.52, 4.54, 34.71], [5.87, 0.56, 34.84], [1.36, 8.09, 34.59], [6.83, 4.25, 34.7], [3.15, 7.01, 33.88], [5.22, 2.94, 33.87], [3.64, 5.37, 33.75], [4.7, 1.33, 33.88], [0.18, 6.32, 33.47], [7.22, 4.13, 32.34], [0.28, 5.57, 31.94], [7.05, 6.35, 30.82], [1.83, 5.36, 31.48], [3.2, 11.69, 54.51], [5.24, 9.94, 53.89], [4.47, 11.33, 53.59], [5.51, 12.63, 53.36], [3.93, 11.29, 51.94], [0.63, 12.34, 52.0], [7.16, 8.38, 51.98], [1.05, 10.7, 51.78], [6.63, 14.8, 52.09], [2.81, 9.51, 51.12], [5.12, 13.37, 51.21], [1.78, 13.21, 51.1], [5.98, 9.12, 50.98], [0.79, 8.21, 50.81], [6.99, 12.32, 50.81], [3.24, 15.5, 49.54], [4.89, 11.54, 49.38], [2.4, 10.57, 49.32], [5.76, 14.64, 49.27], [1.32, 14.33, 49.17], [6.68, 10.21, 49.15], [3.05, 13.02, 48.49], [4.98, 9.03, 48.36], [3.53, 11.42, 48.31], [4.57, 15.38, 48.35], [0.32, 12.47, 47.88], [0.15, 8.47, 47.89], [2.02, 15.04, 46.81], [6.11, 11.03, 46.81], [1.07, 8.35, 46.52], [7.07, 12.35, 46.52], [6.13, 13.67, 46.23], [2.02, 9.66, 46.23], [0.15, 0.21, 45.15], [0.31, 12.22, 45.15], [4.62, 9.36, 44.74], [3.53, 13.35, 44.74], [5.05, 15.74, 44.72], [3.09, 11.71, 44.72], [6.72, 14.47, 43.89], [1.43, 10.46, 43.89], [5.85, 10.07, 43.78], [2.31, 14.07, 43.78], [4.82, 13.26, 43.54], [3.33, 9.27, 43.53], [7.16, 12.4, 42.27], [0.98, 8.39, 42.28], [6.13, 15.61, 42.03], [2.0, 11.61, 42.03], [5.26, 11.2, 41.91], [2.88, 15.21, 41.92], [6.93, 9.95, 41.1], [1.21, 13.96, 41.09], [7.36, 8.32, 41.07], [0.78, 12.32, 41.07], [4.16, 9.43, 40.65], [3.98, 13.45, 40.66], [5.86, 12.01, 39.58], [2.27, 16.01, 39.59], [4.91, 13.33, 39.29], [3.23, 9.31, 39.29], [2.29, 10.63, 39.0], [5.85, 14.64, 39.0], [3.98, 13.2, 37.93], [4.15, 9.19, 37.92], [0.74, 14.24, 37.62], [7.4, 10.32, 37.57], [1.2, 12.63, 37.46], [6.94, 8.69, 37.51], [2.9, 11.38, 36.67], [5.24, 15.44, 36.73], [1.87, 15.05, 36.62], [6.18, 11.16, 36.72], [0.93, 10.27, 36.28], [7.04, 14.07, 36.52], [3.2, 9.48, 35.05], [4.95, 13.51, 35.07], [2.45, 12.58, 34.8], [5.81, 8.7, 34.86], [1.4, 0.17, 34.81], [6.77, 12.3, 34.94], [3.11, 15.03, 34.03], [5.05, 11.08, 34.03], [3.62, 13.4, 33.88], [4.57, 9.46, 33.94], [0.17, 14.34, 34.02], [5.88, 14.43, 32.22], [7.48, 14.73, 32.39], [0.3, 0.3, 32.34], [0.85, 13.79, 31.53]], "relaxed_positions_A": [[2.88, 14.32, 6.93], [0.96, 11.51, 8.25], [0.96, 14.0, 8.51], [0.95, 8.05, 8.65], [2.87, 6.46, 9.0], [2.89, 10.73, 9.94], [0.96, 4.13, 10.02], [2.88, 2.11, 10.5], [2.88, 12.97, 10.9], [0.96, 0.45, 11.29], [2.87, 6.79, 11.46], [0.96, 10.22, 12.03], [0.95, 5.09, 12.28], [2.88, 3.07, 12.76], [0.96, 12.54, 12.86], [0.96, 0.81, 13.8], [2.88, 15.17, 13.94], [2.88, 9.3, 14.26], [2.88, 11.8, 14.58], [2.88, 6.21, 14.91], [0.96, 9.19, 15.93], [0.96, 3.59, 16.25], [0.96, 6.1, 16.58], [0.96, 0.22, 16.9], [2.88, 14.58, 17.04], [2.88, 2.83, 17.96], [0.96, 12.33, 18.05], [2.88, 10.3, 18.51], [2.88, 5.14, 18.85], [0.96, 8.61, 19.31], [2.88, 14.96, 19.54], [0.96, 2.4, 20.0], [0.96, 13.26, 20.33], [2.88, 11.23, 20.8], [0.96, 4.71, 20.89], [0.96, 8.98, 21.81], [2.88, 7.32, 21.95], [2.88, 1.44, 22.27], [2.88, 3.95, 22.59], [2.88, 14.38, 22.92], [0.96, 1.33, 23.94], [0.96, 11.76, 24.26], [0.96, 14.27, 24.59], [0.96, 8.39, 24.91], [2.88, 6.73, 25.05], [2.86, 10.93, 26.09], [0.98, 4.51, 26.07], [2.91, 2.44, 26.55], [2.93, 13.21, 27.0], [1.05, 0.77, 27.3], [2.94, 7.09, 27.55], [0.99, 10.44, 27.91], [1.0, 5.36, 28.39], [2.92, 3.36, 28.82], [0.91, 12.56, 29.23], [1.0, 0.97, 29.8], [2.97, 15.42, 30.13], [3.09, 9.37, 29.9], [2.97, 11.74, 30.68], [1.12, 9.32, 32.18], [6.72, 14.32, 6.93], [4.8, 11.51, 8.25], [4.8, 14.0, 8.51], [4.79, 8.05, 8.65], [6.71, 6.46, 9.0], [6.73, 10.73, 9.94], [4.8, 4.13, 10.02], [6.72, 2.11, 10.5], [6.72, 12.97, 10.9], [4.8, 0.45, 11.29], [6.71, 6.79, 11.46], [4.8, 10.22, 12.03], [4.79, 5.09, 12.28], [6.72, 3.07, 12.76], [4.79, 12.54, 12.86], [4.8, 0.81, 13.8], [6.72, 15.17, 13.94], [6.72, 9.3, 14.26], [6.72, 11.8, 14.58], [6.72, 6.21, 14.91], [4.8, 9.19, 15.93], [4.8, 3.59, 16.25], [4.8, 6.1, 16.58], [4.8, 0.22, 16.9], [6.72, 14.58, 17.04], [6.72, 2.83, 17.96], [4.8, 12.33, 18.05], [6.72, 10.3, 18.51], [6.72, 5.14, 18.85], [4.8, 8.61, 19.31], [6.72, 14.96, 19.54], [4.8, 2.4, 20.0], [4.8, 13.26, 20.33], [6.72, 11.23, 20.8], [4.8, 4.71, 20.89], [4.8, 8.98, 21.81], [6.72, 7.32, 21.95], [6.72, 1.44, 22.27], [6.72, 3.95, 22.59], [6.72, 14.38, 22.92], [4.8, 1.33, 23.94], [4.8, 11.76, 24.26], [4.8, 14.27, 24.59], [4.8, 8.39, 24.91], [6.72, 6.73, 25.05], [6.75, 11.02, 25.83], [4.86, 4.52, 26.12], [6.77, 2.55, 26.51], [6.69, 13.19, 26.95], [4.81, 0.78, 27.29], [6.75, 7.1, 27.57], [4.73, 10.33, 28.03], [4.88, 5.46, 28.4], [6.78, 3.41, 28.82], [4.79, 12.66, 28.92], [4.86, 0.98, 29.76], [6.76, 15.37, 29.6], [7.15, 9.03, 30.3], [6.69, 11.5, 30.61], [4.94, 8.26, 31.1], [2.99, 3.7, 54.56], [5.03, 1.95, 53.95], [4.26, 3.34, 53.65], [5.3, 4.64, 53.42], [3.72, 3.3, 51.99], [0.42, 4.35, 52.05], [6.95, 0.39, 52.03], [0.84, 2.71, 51.83], [6.42, 6.81, 52.14], [2.6, 1.51, 51.17], [4.91, 5.38, 51.26], [1.57, 5.22, 51.15], [5.77, 1.12, 51.04], [0.58, 0.22, 50.86], [6.78, 4.33, 50.87], [3.03, 7.51, 49.6], [4.68, 3.55, 49.44], [2.19, 2.58, 49.37], [5.55, 6.64, 49.32], [1.11, 6.33, 49.23], [6.47, 2.22, 49.2], [2.84, 5.03, 48.54], [4.77, 1.03, 48.42], [3.32, 3.43, 48.37], [4.36, 7.38, 48.41], [0.11, 4.47, 47.94], [-0.06, 0.47, 47.94], [1.81, 7.05, 46.86], [5.9, 3.04, 46.87], [0.86, 0.35, 46.58], [6.85, 4.35, 46.58], [5.92, 5.67, 46.28], [1.81, 1.67, 46.28], [-0.06, 8.24, 45.21], [0.1, 4.23, 45.21], [4.41, 1.36, 44.79], [3.32, 5.35, 44.8], [4.84, 7.74, 44.77], [2.88, 3.72, 44.77], [6.51, 6.48, 43.95], [1.22, 2.47, 43.94], [5.64, 2.07, 43.83], [2.1, 6.07, 43.84], [4.61, 5.27, 43.59], [3.12, 1.28, 43.59], [6.95, 4.4, 42.32], [0.77, 0.4, 42.33], [5.92, 7.62, 42.08], [1.79, 3.61, 42.08], [5.05, 3.21, 41.97], [2.67, 7.21, 41.97], [6.72, 1.96, 41.15], [1.0, 5.96, 41.14], [7.15, 0.32, 41.12], [0.57, 4.33, 41.12], [3.95, 1.44, 40.71], [3.77, 5.45, 40.71], [5.65, 4.02, 39.63], [2.06, 8.02, 39.64], [4.7, 5.33, 39.35], [3.02, 1.32, 39.35], [2.08, 2.64, 39.05], [5.64, 6.65, 39.05], [3.77, 5.21, 37.98], [3.94, 1.19, 37.98], [0.64, 6.3, 37.54], [7.19, 2.29, 37.55], [0.98, 4.64, 37.38], [6.79, 0.63, 37.49], [2.72, 3.42, 36.71], [5.09, 7.46, 36.68], [1.83, 7.05, 36.64], [5.98, 3.05, 36.66], [0.8, 2.23, 36.33], [6.99, 6.28, 36.35], [3.26, 1.48, 35.07], [4.83, 5.47, 34.99], [2.35, 4.52, 34.74], [5.75, 0.57, 34.87], [1.16, 8.09, 34.6], [6.67, 4.27, 34.8], [3.01, 7.0, 34.02], [5.09, 2.96, 33.89], [3.49, 5.37, 33.81], [4.57, 1.35, 33.92], [0.02, 6.33, 33.54], [7.13, 4.11, 32.41], [0.26, 5.52, 32.06], [7.21, 6.31, 30.83], [1.85, 5.29, 31.77], [2.99, 11.71, 54.56], [5.03, 9.96, 53.95], [4.26, 11.35, 53.65], [5.3, 12.65, 53.42], [3.72, 11.31, 51.99], [0.42, 12.36, 52.05], [6.95, 8.4, 52.03], [0.84, 10.72, 51.83], [6.42, 14.82, 52.14], [2.6, 9.52, 51.17], [4.91, 13.39, 51.26], [1.57, 13.23, 51.15], [5.77, 9.14, 51.04], [0.58, 8.23, 50.86], [6.78, 12.34, 50.87], [3.03, 15.52, 49.6], [4.68, 11.56, 49.44], [2.19, 10.59, 49.37], [5.55, 14.66, 49.32], [1.11, 14.35, 49.23], [6.47, 10.23, 49.2], [2.84, 13.04, 48.54], [4.77, 9.04, 48.42], [3.32, 11.44, 48.37], [4.36, 15.4, 48.41], [0.11, 12.49, 47.94], [-0.06, 8.48, 47.94], [1.81, 15.06, 46.86], [5.9, 11.05, 46.87], [0.86, 8.37, 46.58], [6.85, 12.37, 46.58], [5.92, 13.69, 46.28], [1.81, 9.68, 46.28], [-0.06, 0.23, 45.21], [0.1, 12.24, 45.21], [4.41, 9.38, 44.79], [3.32, 13.36, 44.8], [4.84, 15.75, 44.77], [2.88, 11.73, 44.77], [6.51, 14.49, 43.95], [1.22, 10.48, 43.94], [5.64, 10.09, 43.83], [2.1, 14.09, 43.84], [4.61, 13.28, 43.59], [3.12, 9.29, 43.59], [6.95, 12.42, 42.32], [0.77, 8.41, 42.33], [5.92, 15.63, 42.08], [1.79, 11.63, 42.08], [5.05, 11.22, 41.97], [2.67, 15.23, 41.97], [6.72, 9.97, 41.15], [1.0, 13.98, 41.14], [7.15, 8.33, 41.12], [0.57, 12.34, 41.12], [3.95, 9.45, 40.71], [3.77, 13.46, 40.71], [5.65, 12.03, 39.63], [2.06, 16.03, 39.64], [4.7, 13.35, 39.35], [3.02, 9.33, 39.35], [2.08, 10.65, 39.05], [5.64, 14.66, 39.05], [3.77, 13.22, 37.98], [3.94, 9.21, 37.98], [0.54, 14.26, 37.64], [7.18, 10.35, 37.57], [1.02, 12.65, 37.51], [6.73, 8.72, 37.52], [2.7, 11.37, 36.69], [5.06, 15.47, 36.73], [1.66, 15.08, 36.64], [5.94, 11.15, 36.7], [0.72, 10.31, 36.3], [6.84, 14.08, 36.56], [3.07, 9.48, 35.13], [4.74, 13.46, 35.12], [2.29, 12.55, 34.8], [5.61, 8.67, 34.84], [1.24, 0.16, 34.79], [6.57, 12.29, 34.91], [2.99, 15.03, 34.07], [4.9, 11.05, 33.96], [3.44, 13.39, 33.9], [4.36, 9.44, 33.94], [0.11, 14.32, 34.12], [5.87, 14.17, 32.38], [7.43, 14.61, 32.47], [0.16, 0.21, 32.43], [0.86, 13.71, 31.67]], "largest_force_eV_per_A": 0.016}, "notes_on_the_results": {"warnings": ["Bi₂Se₃O₁₀'s bare levels, and so the dipole, are those of its partly filled plane, and may be far from a real surface's. So may the line-up, where the crystals hardly bond.", "The joined cell has rearranged, moving an atom of S in Sb₂S₃ by 1.5 Å and an atom of O in Bi₂Se₃O₁₀ by 2.2 Å, and another search could end elsewhere.", "The comparison with measurements had no search of the whole zone, and took every spin–orbit shift from r²SCAN, so it doesn't test how the edges of Bi₂Se₃O₁₀ are found here."]}, "run_times": ["structure search with the learned potential PET-MAD and D3 (300 atoms): 1,072 s on 16 vCPUs (Intel Xeon).", "r²SCAN+rVV10 potentials and edges of a bulk crystal in our DFT code, 2 runs (20 to 30 atoms): 6 to 12 s each on 16 vCPUs (AMD EPYC).", "HSE06 band edges of a bulk crystal in our DFT code (20 atoms): 18 s on 16 vCPUs (AMD EPYC).", "HSE06 band edges of a bulk crystal in our DFT code (30 atoms): 10 s on 60 vCPUs (AMD EPYC).", "r²SCAN+rVV10 relaxation of a slab in our DFT code, 4 runs (120 to 300 atoms): 133 to 3,799 s each on 16 vCPUs (AMD EPYC, Intel Xeon).", "r²SCAN+rVV10 single point of a slab in our DFT code (300 atoms): 452 s on 60 vCPUs (Intel Xeon).", "r²SCAN+rVV10 single point of a slab in our DFT code, 2 runs (120 to 180 atoms): 131 to 274 s each on 16 vCPUs (Intel Xeon).", "HSE06 band edges of Sb₂S₃, at listed points and over the zone, in our DFT code (20 atoms): 21 s on 16 vCPUs (AMD EPYC).", "HSE06 band edges of Bi₂Se₃O₁₀, at listed points and over the zone, in our DFT code (30 atoms): 31 s on 16 vCPUs (Intel Xeon).", "HSE06 band edges of Bi₂Se₃O₁₀ over the zone, without and with spin–orbit coupling, each started from r²SCAN, in our DFT code (30 atoms): 659 s on 16 vCPUs (Intel Xeon)."]}